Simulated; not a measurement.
{"property": "nucleation of a metal on a surface: a small cluster, flat against heaped", "metal": "Ir", "atoms": 2, "substrate": "Ta(110)", "series": ["Ir clusters on Ta(110), by the number of atoms", "Clusters of 2 atoms on Ta(110), by the metal", "Clusters of 2 Ir atoms, by the substrate"], "slab": "The slab was cut from the bulk crystal, and its lowest 48 atoms are held. Its cell has 96 atoms.", "method": "Plane-wave PAW DFT, with a dipole correction, a 3×3 k-mesh and 0.15 eV of Gaussian smearing, from which the energies are extrapolated to none. r²SCAN+rVV10 (cutoff 570 eV) chose the structures. RPBE (420 eV) and PBEsol (420 eV) relaxed those again wherever they give a value, with no wider search. Each of these has its own lattice constant. In the DFT code each final energy had a search for lower electronic states with collinear spins, which doesn't try every magnetic order. There is no spin–orbit, zero-point or thermal term, and no vibrations were calculated. The free atom is in each method's lowest state, which needn't be the real atom's.", "search": "The learned potentials PET-MAD-S v1.6.0 and PET-OMat-S v1.0.0 (with D3) relaxed 200 random, grown and altered starts, and any that split or came within 4.3 Å of its periodic image was dropped. r²SCAN+rVV10 at 450 eV on a 2×2 k-mesh shifted off Γ began to relax 7 of their low structures, and went on with 2, of which 2 had the full settings. A potential also chose some of the relaxations' steps, but every structure here ends on DFT's own forces (at most 0.06 eV/Å, or 0.08 in the other relaxed methods).", "definitions": "A cluster is heaped if an atom sits on top of others, or stands over 1.2 Å above one and clearly further from the slab, so an upright one counts. Any other is called flat, and can be tilted, puckered or even three-dimensional. Either may be a saddle. One under which a bond of the slab has parted counts apart, as reacted. Reactions, alloying and defects weren't searched for. But for their difference, the energies are of the lower of flat and heaped, and a positive binding is a gain.", "known_errors": "This method missed our own marks against measurements. In r²SCAN+rVV10, dimers' binding on metals had a median error of 47% (0.09 eV; always guessing the measured median gives 34%), too strong in 6 of 14, with the right sign in 10 of 11 changes over 0.1 eV. Lone atoms' binding, nearly all on metals, had a median error of 26% (0.53 eV; always guessing the measured median gives 15%), too strong in 21 of 26, with the right sign in 48 of 62 changes over 0.1 eV. Whether the flat cluster of six is the lower gave the observed wetting in 50 of 59 pairs, and wrongly said 'wets' in 9 and 'does not wet' in 0, while guessing that metals alone are wetted gets 50. No nitride, silica or passivated face was among these. A search of twice the effort from another seed, on 25 random pairs of this sort, ended over 0.1 eV lower for 8 of 129 structures and as much higher for 1 (by at most 1.2 eV, or 11% of that one's binding against free atoms). It found 6 forms that the first hadn't, and missed 3. With a denser mesh (and a metal one layer thicker) or a wider sheet, the binding per atom of 12 clusters of four against free atoms moved by at most 0.09 eV (2%). Heaped less flat moved by at most 0.11 eV (10% of its mean size), but for one case whose new search missed the lowest heap, by 2.0 eV.", "energies_eV": {"heaped less flat, for the whole cluster (positive if flat is lower)": {"r²SCAN+rVV10": 5.19, "PBEsol": 5.36}, "binding per atom, against lone adatoms": {"r²SCAN+rVV10": -0.18, "PBEsol": -0.14}, "binding of the last atom, against a lone adatom": {"r²SCAN+rVV10": -0.36, "PBEsol": -0.28}, "energy per atom over the bulk metal": {"r²SCAN+rVV10": -0.67, "PBEsol": -0.43}, "binding per atom, against free atoms": {"r²SCAN+rVV10": 8.25, "PBEsol": 8.81}}, "agreement_on_the_sign": {"heaped less flat, for the whole cluster (positive if flat is lower)": "all 2 methods agree", "binding per atom, against lone adatoms": "all 2 methods agree"}, "changes_of_form": ["In RPBE the flat cluster fell apart."], "structures_in_r²SCAN+rVV10": {"surface_cell_ang": [[11.41, -8.07], [7.61, 10.76]], "flat": {"shape": "a line", "raised_atoms": 0, "distances_between_neighbours_ang": [3.16], "each_atom's_nearest_in_the_slab_ang": ["Ta 2.45, Ta 2.46, Ta 2.72", "Ta 2.46, Ta 2.47, Ta 2.68"], "heights_over_the_clean_slab's_highest_atom_but_H_ang": [1.76, 1.76], "largest_move_of_a_slab_atom_but_H_ang": 0.15, "bader_charge_e": -2.27, "atoms'_Hirshfeld_moments_muB": [0.0, 0.0], "moment_of_the_cell_muB": 0.0, "work_function_eV": 4.78, "binding_within_the_cluster_lifted_off_and_frozen_eV": 1.52, "binding_of_that_frozen_cluster_to_the_slab_eV": 14.98, "distance_to_its_periodic_image_ang": 11.5, "atoms_from_its_middle_ang": ["Ir -0.56 1.48 0.00", "Ir 0.56 -1.48 0.00"], "nearest_slab_atoms_ang": ["Ta 0.49 2.80 -1.78", "Ta -0.54 -2.76 -1.78", "Ta -1.46 -0.04 -1.72", "Ta 1.41 0.08 -1.72", "Ta 2.34 -2.66 -1.61", "Ta -2.39 2.69 -1.62"]}, "heaped": {"shape": "a line", "raised_atoms": 1, "distances_between_neighbours_ang": [2.34], "each_atom's_nearest_in_the_slab_ang": ["Ta 2.48, Ta 2.48, Ta 2.68, Ta 2.73", "Ta 4.28"], "heights_over_the_clean_slab's_highest_atom_but_H_ang": [1.53, 3.86], "largest_move_of_a_slab_atom_but_H_ang": 0.27, "bader_charge_e": -1.38, "atoms'_Hirshfeld_moments_muB": [0.0, 1.7], "moment_of_the_cell_muB": 1.7, "work_function_eV": 4.86, "binding_within_the_cluster_lifted_off_and_frozen_eV": 3.84, "binding_of_that_frozen_cluster_to_the_slab_eV": 7.47, "distance_to_its_periodic_image_ang": 13.2, "atoms_from_its_middle_ang": ["Ir 0.08 -0.07 -1.17", "Ir -0.08 0.07 1.17"], "nearest_slab_atoms_ang": ["Ta 1.21 1.48 -2.73", "Ta -1.00 -1.66 -2.73", "Ta -1.77 1.24 -2.59", "Ta 1.98 -1.42 -2.59"]}}, "lone_adatom": {"binding_against_the_free_atom_eV": {"r²SCAN+rVV10": 8.43, "RPBE": 7.61, "PBEsol": 8.95}, "in_r²SCAN+rVV10": {"each_atom's_nearest_in_the_slab_ang": ["Ta 2.45, Ta 2.45, Ta 2.81, Ta 2.81"], "heights_over_the_clean_slab's_highest_atom_but_H_ang": [1.72], "largest_move_of_a_slab_atom_but_H_ang": 0.11, "bader_charge_e": -1.21, "atoms'_Hirshfeld_moments_muB": [0.0], "moment_of_the_cell_muB": 0.0, "work_function_eV": 4.85}}, "free_atom's_unpaired_electrons": {"r²SCAN+rVV10": 3.0, "RPBE": 3.0, "PBEsol": 3.0}, "bulk_metal_cohesive_energy_eV": {"r²SCAN+rVV10": 7.58, "RPBE": 6.53, "PBEsol": 8.38}, "clean_slab_in_r²SCAN+rVV10": {"work_function_eV": 4.99}, "run_times": ["search for a cluster's structures on the learned potential PET-MAD-S v1.6.0, 2 runs (97 to 98 atoms): 196 to 340 s each on 8 vCPUs (AMD EPYC).", "search for a cluster's structures on the learned potential PET-OMat-S v1.0.0, 2 runs (97 to 98 atoms): 92 to 538 s each on 8 vCPUs (AMD EPYC).", "relaxation of a cluster on the slab, with no result as it ran out of memory, 8 runs: 954 to 3,731 s each on 16 vCPUs (AMD EPYC).", "r²SCAN+rVV10 points of a first look at a cluster (first steps chosen on PET-MAD-S v1.6.0, corrected to them), in the DFT code, 4 runs (97 to 98 atoms): 486 to 594 s each on 32 vCPUs (AMD EPYC).", "r²SCAN+rVV10 points of a first look at a cluster (first steps chosen on PET-OMat-S v1.0.0, corrected to them), in the DFT code, 4 runs (97 to 98 atoms): 490 to 1,968 s each on 32 vCPUs (AMD EPYC, Intel Xeon).", "r²SCAN+rVV10 points of a first look at a cluster (first steps chosen on PET-MAD-S v1.6.0, corrected to them), in the DFT code (98 atoms): 1,445 s on 16 vCPUs (AMD EPYC).", "r²SCAN+rVV10 points that relax a cluster (first steps chosen on PET-MAD-S v1.6.0, corrected to them), in the DFT code (98 atoms): 388 s on 8 vCPUs (Intel Xeon).", "r²SCAN+rVV10 points that relax a cluster (first steps chosen on PET-MAD-S v1.6.0, corrected to them), in the DFT code (98 atoms): 2,726 s on 16 vCPUs (Intel Xeon).", "r²SCAN+rVV10 points that relax a cluster, with the search for lower states (first steps chosen on PET-MAD-S v1.6.0, corrected to them), in the DFT code, 3 runs (97 to 98 atoms): 1,519 to 3,107 s each on 32 vCPUs (AMD EPYC, Intel Xeon).", "RPBE points that relax a cluster, with the search for lower states (first steps chosen on PET-MAD-S v1.6.0, corrected to them), in the DFT code, 3 runs (97 to 98 atoms): 395 to 1,063 s each on 32 vCPUs (AMD EPYC, Intel Xeon).", "PBEsol points that relax a cluster, with the search for lower states (first steps chosen on PET-MAD-S v1.6.0, corrected to them), in the DFT code, 3 runs (97 to 98 atoms): 299 to 536 s each on 32 vCPUs (AMD EPYC, Intel Xeon).", "r²SCAN+rVV10 single points of a cluster lifted off its slab, with the search for lower states, in the DFT code, 2 runs (2 atoms): 111 to 258 s each on 8 vCPUs (AMD EPYC, Intel Xeon).", "r²SCAN+rVV10 relaxation of a bulk metal in the DFT code, 2 runs (1 atoms): 12 s each on 8 vCPUs (AMD EPYC).", "r²SCAN+rVV10 relaxation of a clean slab (96 atoms): 1,043 s on 32 vCPUs (AMD EPYC).", "test of whether clusters break a slab's bonds, on the learned potential PET-MAD-S v1.6.0 (100 atoms): 231 s on 4 vCPUs (AMD EPYC).", "test of whether clusters break a slab's bonds, on the learned potential PET-OMat-S v1.0.0 (100 atoms): 139 s on 4 vCPUs (AMD EPYC).", "RPBE relaxation of a bulk metal in the DFT code, 2 runs (1 atoms): 9 s each on 8 vCPUs (AMD EPYC).", "RPBE relaxation of a clean slab, 2 runs (96 atoms): 118 to 890 s each on 16 vCPUs (AMD EPYC).", "PBEsol relaxation of a bulk metal in the DFT code, 2 runs (1 atoms): 8 s each on 8 vCPUs (AMD EPYC).", "PBEsol relaxation of a clean slab, 2 runs (96 atoms): 61 to 796 s each on 16 vCPUs (AMD EPYC).", "single point of the clean slab, with no result as it ran out of memory: 907 s on 16 vCPUs (AMD EPYC).", "r²SCAN+rVV10 single point of a clean slab, with the search for lower states, in the DFT code (96 atoms): 1,985 s on 32 vCPUs (AMD EPYC).", "r²SCAN+rVV10 states of a free atom in the DFT code (1 atoms): 242 s on 8 vCPUs (AMD EPYC).", "RPBE single point of a clean slab, with the search for lower states, in the DFT code (96 atoms): 978 s on 16 vCPUs (AMD EPYC).", "RPBE states of a free atom in the DFT code (1 atoms): 49 s on 8 vCPUs (AMD EPYC).", "PBEsol single point of a clean slab, with the search for lower states, in the DFT code (96 atoms): 1,102 s on 16 vCPUs (AMD EPYC).", "PBEsol states of a free atom in the DFT code (1 atoms): 30 s on 8 vCPUs (AMD EPYC)."]}